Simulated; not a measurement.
{"material": "P6₃/mmc ZrNi₃(10-11) on I-42d ZnCN₂(110)", "family": "metals on semiconductors and insulators", "design": {"substrate": "ZnCN2", "film": "ZrNi3", "fit": 1}, "method": "One abrupt interface between two stoichiometric slabs in vacuum, at 0 K, with the film strained to the substrate. Indices are on the axes of each space group's standard setting. Each crystal was relaxed beforehand in r²SCAN+rVV10 in VASP. The learned potential PET-MAD ranked its faces and endings, and with D3 chose the arrangement, and but for magnetic metals and some other magnets set the film's thinning and inner displacements and each slab's far face, which DFT holds as they are. r²SCAN+rVV10 in our DFT code (PAW, 480 eV, dipole correction) relaxed up to 6 Å on each side of the interface, and the same atoms of each slab alone, for up to three pairs of endings. The values are those of the pair with the highest work of separation less the cost of its two cuts, which is the potential's less what the bare slabs gain in DFT. Band edges are those of the unstrained bulk crystals in HSE06, plus any spin–orbit shift from r²SCAN in VASP, lined up by the atoms' potentials in each slab's middle, and followed to the interface along any field there.", "check_against_measurements": {"summary": "The barriers were compared with published measurements on 249 pairs, whatever face was measured and with a pair's two barriers related by its measured gap, and were 0.45 eV off for electrons and 0.53 for holes (root mean square), with the largest misses on wide gaps. Their differences between two substrates under one metal beat predicting none, though for electrons only narrowly without the gaps of over 5 eV, but those between two metals on one substrate didn't: they were 0.44 eV off against 0.38, though 70% of those measured at 0.2 eV or more had the right sign. The works were compared with those of 62 pairs, mostly from liquid drops on ceramics or glass and then raised by 28% (the median by which the solid metals' calculated surface energies exceed their liquids' measured surface tensions), and were 0.76 J/m² too high on average, most of all on nitrides, SiC and diamond, and their differences were worse than predicting none (1.04 against 0.54 J/m²). The dipole is unchecked. Where two metals' barriers were calculated to differ by 0.65 eV or more, the measured difference was typically a third of that, so a ranking of metals is the calculation's, and may not hold in real contacts. The 25 electron barriers that were calculated at 0.6 eV or less, with 1.5 eV or more for holes, were 0.5 eV too low on average. About a fifth of the library was added after this comparison: most of its magnets, ordered alloys and semimetals, every crystal of over 24 atoms, and those with Pr, Nd or a noble gas. Eleven electron barriers with those metals, seven of them Cr's, were then 0.77 eV off, or 0.43 without Cr on BN, which was 2.2 eV too low. Three more were stopped unfinished.", "properties": {"electron barrier": {"bar": "missed, with an error in a change of substrate of 0.63 eV, against a bar of 0.40 and 1.31 for predicting no change", "least_change_taken_as_resolved": "0.65 eV"}, "hole barrier": {"bar": "missed, with an error in a change of substrate of 0.80 eV, against a bar of 0.40 and 1.71 for predicting no change", "least_change_taken_as_resolved": "0.8 eV"}}, "failed": {"a barrier's change between two metals on one substrate": "an error of 0.44 eV, against a bar of 0.40 and 0.38 for predicting no change", "work of separation": "an error in a change of 1.04 J/m², against a bar of 0.45 and 0.54 for predicting no change"}}, "known_limit": "Against measurements of liquid metals on crystals with a gap, this method's works of separation did worse than predicting no change. They are those of ideal, clean faces, and can be many times the measured ones, above all on diamond, SiC and nitrides. Our DFT code often warns that a k-mesh, which is shifted off Γ, lacks the crystal's symmetry. For 107 bulk crystals with that warning, the HSE06 gaps were within 0.1 eV of VASP's. Its effect on the slabs is untested.", "warnings": ["Nothing tests how far the two crystals would react in time, or whether this interface could be grown. Other faces, endings or oxygen contents can give very different values."], "substrate": {"formula": "ZnCN2", "space_group": "I-42d", "lattice_lengths_A": [8.693, 8.693, 5.449], "face": "(110)", "cells_in_the_ending": 1, "outer_planes_before_relaxing": "N, ZnC at 0.5 Å, N₂ at 0.8 Å, ZnC at 1.1 Å", "on_the_relaxed_bare_face": "each element's outermost atom lies at a depth of 0.0 Å for N, 0.3 Å for C and 0.9 Å for Zn", "hse06_gap_eV": 4.92, "r2scan_rvv10_gap_without_spin_orbit_coupling_eV": 3.79, "spin_orbit_coupling_included": true, "bare_ionisation_energy_eV": 7.4, "bare_electron_affinity_eV": 2.48}, "film": {"formula": "ZrNi3", "space_group": "P6_3/mmc", "lattice_lengths_A": [5.248, 5.248, 4.263], "face": "(10-11)", "cells_in_the_ending": 1, "outer_planes_before_relaxing": "Ni₂, ZrNi at 1.0 Å, ZrNi at 1.5 Å, Ni₂ at 2.5 Å", "on_the_relaxed_bare_face": "each element's outermost atom lies at a depth of 0.0 Å for Ni and 0.8 Å for Zr", "note": "The lattice lengths are the unstrained crystal's, and the bare levels the strained film's.", "bare_work_function_eV": 4.4}, "fit": "1 cell of ZrNi₃(10-11) on 1 of ZnCN₂(110), with [1-210] along [001], in 33.5 Å² and 80 atoms; the film is strained by +3.8% and −1.4% in the plane and −1.0% along its normal", "values": {"electron_barrier_eV": 2.39, "hole_barrier_eV": 2.53, "work_of_separation_J_per_m2": 1.94, "shortest_distance_across_A": 1.91, "interface_dipole_eV": -0.47}, "standard_errors": {"work_of_separation_J_per_m2": 0.05, "electron_barrier_eV": 0.05, "hole_barrier_eV": 0.05, "interface_dipole_eV": 0.24, "shortest_distance_across_A": 0.18}, "definitions": {"electron_barrier_eV": "The substrate's conduction edge less the Fermi level.", "hole_barrier_eV": "The Fermi level less the substrate's valence edge.", "work_of_separation_J_per_m2": "The energy to part the interface into two relaxed slabs, with the film still strained.", "shortest_distance_across_A": "The shortest distance between an atom of the substrate and one of the film.", "interface_dipole_eV": "How far joining raises the film's levels against the substrate's, from where a common vacuum level puts them.", "standard_errors": "Rough allowances for tied endings, a field in a slab, charge in r²SCAN's bands or a semimetal's gap on the k-mesh. They aren't statistical, and leave out the method's own error."}, "search": ["the learned potential PET-MAD, with D3's dispersion, relaxed 48 placings of 3 pairs of endings, and has a work of separation of 1.80 J/m² for this one", "ZnCN₂ ends, before relaxing and in one cell of its face, in N, ZnC at 0.5 Å, N₂ at 0.8 Å, ZnC at 1.1 Å", "ZrNi₃ ends, before relaxing and in one cell of its face, in Ni₂, ZrNi at 1.0 Å, ZrNi at 1.5 Å, Ni₂ at 2.5 Å"], "other_endings": ["in the same DFT with ZrNi₃ ending in ZrNi, ZrNi at 0.5 Å, Ni₂ at 1.5 Å, Ni₂ at 2.1 Å, which ranks 0.20 J/m² behind: electron barrier 2.29 eV, hole barrier 2.63 eV, dipole −0.95 eV and work of separation 1.85 J/m², with a bare work function of 3.82 eV for ZrNi₃ and Zr–N nearest across (its joined cell's furthest atom, of N, moved 0.59 Å)", "in the same DFT with ZrNi₃ ending in Ni₂, Ni₂ at 0.6 Å, ZrNi at 1.6 Å, ZrNi at 2.1 Å, which ranks 0.33 J/m² behind: electron barrier 2.26 eV, hole barrier 2.66 eV, dipole −0.06 eV and work of separation 1.72 J/m², with a bare work function of 4.68 eV for ZrNi₃ and Ni–N nearest across (its joined cell's furthest atom, of Zn, moved 1.15 Å)", "another pair of endings ties with the first, in this ranking or in the potential's alone, so its values could have come first"], "bonding": "shortest distance across 1.91 Å (Ni–C, the film's atom first); contacts within 1.17 times their covalent radii and 0.7 Å of both atoms' shortest: Ni–C 3.0 per nm² at 1.91 Å, Ni–N 6.0 per nm² at 1.97–2.00 Å, Ni–Zn 6.0 per nm² at 2.36–2.44 Å, Zr–N 6.0 per nm² at 2.42–2.44 Å, Zr–Zn 3.0 per nm² at 3.00 Å", "structure": {"cell_A": [[5.449, 0.0, 0.0], [2.725, 6.147, 0.0], [0.0, 0.0, 43.2]], "symbols": "N C Zn N N Zn C N N C Zn N N Zn C N N C Zn N N Zn C N N C Zn N N Zn C N N C Zn N N Zn C N N C Zn N N Zn C N Ni Ni Zr Ni Ni Zr Ni Ni Ni Ni Zr Ni Ni Zr Ni Ni Ni Ni Zr Ni Ni Zr Ni Ni Ni Ni Zr Ni Ni Zr Ni Ni", "substrate_atoms": 48, "positions_from_the_learned_potential_A": [[3.7, 1.43, 6.93], [4.8, 1.83, 7.16], [6.05, 4.11, 7.75], [5.96, 2.26, 7.37], [4.52, 5.27, 7.68], [2.04, 1.15, 7.81], [3.39, 4.94, 8.04], [2.29, 4.68, 8.47], [2.24, 1.42, 9.86], [3.36, 1.14, 10.26], [7.49, 4.97, 10.46], [4.48, 0.79, 10.61], [5.88, 3.85, 10.7], [6.11, 1.84, 10.95], [4.77, 4.22, 11.06], [3.67, 4.55, 11.47], [0.93, 1.61, 12.94], [2.04, 1.95, 13.32], [3.41, 4.33, 13.45], [3.16, 2.33, 13.65], [7.24, 5.41, 13.81], [4.77, 1.26, 14.01], [6.13, 5.02, 14.14], [5.02, 4.69, 14.53], [5.02, 1.46, 16.01], [0.68, 1.13, 16.39], [4.77, 4.89, 16.53], [1.8, 0.74, 16.73], [3.16, 3.81, 16.88], [3.41, 1.82, 17.08], [2.04, 4.2, 17.22], [6.38, 4.53, 17.6], [3.67, 1.59, 19.08], [4.78, 1.9, 19.46], [6.11, 4.26, 19.57], [5.9, 2.26, 19.8], [4.49, 5.33, 19.97], [2.06, 1.18, 20.09], [3.36, 5.0, 20.3], [2.23, 4.73, 20.68], [2.41, 1.33, 22.09], [3.44, 1.04, 22.67], [7.41, 4.81, 22.62], [4.44, 0.65, 23.29], [5.74, 3.74, 22.86], [1.05, 1.37, 23.58], [4.73, 4.13, 23.47], [3.59, 4.67, 23.72], [5.51, 0.55, 36.27], [2.97, 0.55, 36.27], [1.52, 2.54, 35.38], [4.24, 2.33, 35.23], [6.97, 5.1, 34.9], [4.24, 4.98, 35.01], [2.92, 0.85, 33.86], [5.57, 0.85, 33.86], [5.49, 3.35, 33.36], [2.99, 3.35, 33.36], [6.97, 5.34, 32.31], [4.24, 5.28, 32.32], [4.24, 1.81, 31.91], [1.52, 1.76, 31.84], [3.0, 3.74, 30.85], [5.48, 3.74, 30.85], [2.76, 0.06, 30.28], [0.27, 0.06, 30.28], [4.24, 2.04, 29.28], [1.51, 1.97, 29.17], [4.24, 4.67, 28.8], [6.97, 4.59, 28.83], [0.24, 0.46, 27.75], [2.8, 0.45, 27.76], [2.88, 2.96, 27.26], [5.61, 2.98, 27.22], [4.21, 5.04, 26.05], [6.96, 4.88, 26.34], [1.55, 1.51, 25.93], [4.27, 1.22, 25.59], [5.85, 3.35, 24.83], [2.77, 3.27, 24.85]], "relaxed_positions_A": [[3.7, 1.43, 6.93], [4.8, 1.83, 7.16], [6.05, 4.11, 7.75], [5.96, 2.26, 7.37], [4.52, 5.27, 7.68], [2.04, 1.15, 7.81], [3.39, 4.94, 8.04], [2.29, 4.68, 8.47], [2.24, 1.42, 9.86], [3.36, 1.14, 10.26], [7.49, 4.97, 10.46], [4.48, 0.79, 10.61], [5.88, 3.85, 10.7], [6.11, 1.84, 10.95], [4.77, 4.22, 11.06], [3.67, 4.55, 11.47], [0.93, 1.61, 12.94], [2.04, 1.95, 13.32], [3.41, 4.33, 13.45], [3.16, 2.33, 13.65], [7.24, 5.41, 13.81], [4.77, 1.26, 14.01], [6.13, 5.02, 14.14], [5.02, 4.69, 14.53], [5.02, 1.46, 16.01], [0.68, 1.13, 16.39], [4.77, 4.89, 16.53], [1.8, 0.74, 16.73], [3.16, 3.81, 16.88], [3.41, 1.82, 17.08], [2.04, 4.2, 17.22], [6.38, 4.53, 17.6], [3.67, 1.59, 19.07], [4.79, 1.91, 19.45], [6.1, 4.29, 19.6], [5.91, 2.29, 19.77], [4.48, 5.36, 19.91], [2.07, 1.21, 20.14], [3.36, 5.03, 20.27], [2.24, 4.75, 20.67], [2.39, 1.34, 22.1], [3.44, 1.05, 22.65], [7.4, 4.81, 22.64], [4.44, 0.67, 23.27], [5.74, 3.79, 22.89], [1.07, 1.3, 23.64], [4.72, 4.15, 23.54], [3.57, 4.68, 23.73], [5.53, 0.53, 36.3], [2.99, 0.53, 36.3], [1.54, 2.52, 35.41], [4.26, 2.31, 35.26], [6.99, 5.08, 34.93], [4.26, 4.97, 35.04], [2.94, 0.83, 33.89], [5.59, 0.83, 33.89], [5.51, 3.33, 33.38], [3.01, 3.33, 33.38], [6.99, 5.32, 32.34], [4.26, 5.26, 32.35], [4.26, 1.79, 31.94], [1.54, 1.74, 31.87], [3.02, 3.73, 30.88], [5.5, 3.73, 30.88], [2.78, 0.05, 30.3], [0.29, 0.05, 30.3], [4.26, 2.04, 29.29], [1.53, 1.97, 29.2], [4.26, 4.68, 28.81], [6.98, 4.59, 28.86], [0.26, 0.45, 27.76], [2.81, 0.45, 27.77], [2.89, 2.96, 27.28], [5.64, 2.97, 27.24], [4.24, 5.03, 26.03], [6.97, 4.89, 26.37], [1.56, 1.49, 25.94], [4.27, 1.23, 25.63], [5.86, 3.32, 24.83], [2.78, 3.28, 24.88]], "largest_force_eV_per_A": 0.059}, "run_times": ["structure search with the learned potential PET-MAD and D3 (80 atoms): 292 s on 16 vCPUs (AMD EPYC).", "r²SCAN+rVV10 potentials and edges of a bulk crystal in our DFT code (16 atoms): 10 s on 16 vCPUs (AMD EPYC).", "HSE06 band edges of a bulk crystal in our DFT code (16 atoms): 15 s on 16 vCPUs (AMD EPYC).", "r²SCAN+rVV10 relaxation of a slab in our DFT code, 7 runs (32 to 80 atoms): 46 to 711 s each on 16 vCPUs (AMD EPYC, Intel Xeon).", "r²SCAN+rVV10 single point of a slab in our DFT code, 7 runs (32 to 80 atoms): 56 to 347 s each on 16 vCPUs (Intel Xeon)."]}